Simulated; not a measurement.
{"material": "Pbcn V₂C(110) on F-43m TiCoSb(110)", "family": "metals on semiconductors and insulators", "design": {"substrate": "TiCoSb", "film": "V2C", "fit": 1}, "method": "One abrupt interface between two stoichiometric slabs in vacuum, at 0 K, with the film strained to the substrate. Indices are on the axes of each space group's standard setting. Each crystal was relaxed beforehand in r²SCAN+rVV10 in VASP. The learned potential PET-MAD ranked its faces and endings, and with D3 chose the arrangement, and but for magnetic metals and some other magnets set the film's thinning and inner displacements and each slab's far face, which DFT holds as they are. r²SCAN+rVV10 in our DFT code (PAW, 480 eV, dipole correction) relaxed up to 6 Å on each side of the interface, and the same atoms of each slab alone, for up to three pairs of endings. The values are those of the pair with the highest work of separation less the cost of its two cuts, which is the potential's less what the bare slabs gain in DFT. Band edges are those of the unstrained bulk crystals in HSE06, plus any spin–orbit shift from r²SCAN in VASP, lined up by the atoms' potentials in each slab's middle, and followed to the interface along any field there.", "check_against_measurements": {"summary": "The barriers were compared with published measurements on 249 pairs, whatever face was measured and with a pair's two barriers related by its measured gap, and were 0.45 eV off for electrons and 0.53 for holes (root mean square), with the largest misses on wide gaps. Their differences between two substrates under one metal beat predicting none, though for electrons only narrowly without the gaps of over 5 eV, but those between two metals on one substrate didn't: they were 0.44 eV off against 0.38, though 70% of those measured at 0.2 eV or more had the right sign. The works were compared with those of 62 pairs, mostly from liquid drops on ceramics or glass and then raised by 28% (the median by which the solid metals' calculated surface energies exceed their liquids' measured surface tensions), and were 0.76 J/m² too high on average, most of all on nitrides, SiC and diamond, and their differences were worse than predicting none (1.04 against 0.54 J/m²). The dipole is unchecked. Where two metals' barriers were calculated to differ by 0.65 eV or more, the measured difference was typically a third of that, so a ranking of metals is the calculation's, and may not hold in real contacts. The 25 electron barriers that were calculated at 0.6 eV or less, with 1.5 eV or more for holes, were 0.5 eV too low on average. About a fifth of the library was added after this comparison: most of its magnets, ordered alloys and semimetals, every crystal of over 24 atoms, and those with Pr, Nd or a noble gas. Eleven electron barriers with those metals, seven of them Cr's, were then 0.77 eV off, or 0.43 without Cr on BN, which was 2.2 eV too low. Three more were stopped unfinished.", "properties": {"electron barrier": {"bar": "missed, with an error in a change of substrate of 0.63 eV, against a bar of 0.40 and 1.31 for predicting no change", "least_change_taken_as_resolved": "0.65 eV"}, "hole barrier": {"bar": "missed, with an error in a change of substrate of 0.80 eV, against a bar of 0.40 and 1.71 for predicting no change", "least_change_taken_as_resolved": "0.8 eV"}}, "failed": {"a barrier's change between two metals on one substrate": "an error of 0.44 eV, against a bar of 0.40 and 0.38 for predicting no change", "work of separation": "an error in a change of 1.04 J/m², against a bar of 0.45 and 0.54 for predicting no change"}}, "known_limit": "Against measurements of liquid metals on crystals with a gap, this method's works of separation did worse than predicting no change. They are those of ideal, clean faces, and can be many times the measured ones, above all on diamond, SiC and nitrides. Our DFT code often warns that a k-mesh, which is shifted off Γ, lacks the crystal's symmetry. For 107 bulk crystals with that warning, the HSE06 gaps were within 0.1 eV of VASP's. Its effect on the slabs is untested.", "warnings": ["Nothing tests how far the two crystals would react in time, or whether this interface could be grown. Other faces, endings or oxygen contents can give very different values."], "caution": "Some of these results are doubtful; see the notes after them.", "substrate": {"formula": "TiCoSb", "space_group": "F-43m", "lattice_lengths_A": [5.84, 5.84, 5.84], "face": "(110)", "cells_in_the_ending": 1, "outer_planes_before_relaxing": "TiCoSb, TiCoSb at 2.1 Å", "on_the_relaxed_bare_face": "each element's outermost atom lies at a depth of 0.0 Å for Sb, 0.4 Å for Ti and 0.4 Å for Co", "hse06_gap_eV": 1.4, "r2scan_rvv10_gap_without_spin_orbit_coupling_eV": 1.21, "spin_orbit_coupling_included": true, "bare_ionisation_energy_eV": 4.84, "bare_electron_affinity_eV": 3.44}, "film": {"formula": "V2C", "space_group": "Pbcn", "lattice_lengths_A": [4.504, 5.737, 4.997], "face": "(110)", "cells_in_the_ending": 1, "outer_planes_before_relaxing": "V₂, V₂ at 0.9 Å, V₂C₂ at 1.7 Å, V₂C₂ at 2.7 Å", "on_the_relaxed_bare_face": "each element's outermost atom lies at a depth of 0.0 Å for V and 1.4 Å for C", "note": "The lattice lengths are the unstrained crystal's, and the bare levels the strained film's.", "bare_work_function_eV": 3.81}, "fit": "2 cells of V₂C(110) on 3 of TiCoSb(110), with [1-10] along [1-1-2], in 72.3 Å² and 195 atoms; the film is strained by +1.2% and −1.9% in the plane and +0.3% along its normal", "values": {"electron_barrier_eV": 0.54, "hole_barrier_eV": 0.86, "work_of_separation_J_per_m2": 3.92, "shortest_distance_across_A": 2.17, "interface_dipole_eV": -0.17}, "standard_errors": {}, "definitions": {"electron_barrier_eV": "The substrate's conduction edge less the Fermi level.", "hole_barrier_eV": "The Fermi level less the substrate's valence edge.", "work_of_separation_J_per_m2": "The energy to part the interface into two relaxed slabs, with the film still strained.", "shortest_distance_across_A": "The shortest distance between an atom of the substrate and one of the film.", "interface_dipole_eV": "How far joining raises the film's levels against the substrate's, from where a common vacuum level puts them."}, "search": ["the learned potential PET-MAD, with D3's dispersion, relaxed 48 placings of 3 pairs of endings, and has a work of separation of 4.17 J/m² for this one", "TiCoSb ends, before relaxing and in one cell of its face, in TiCoSb, TiCoSb at 2.1 Å", "V₂C ends, before relaxing and in one cell of its face, in V₂, V₂ at 0.9 Å, V₂C₂ at 1.7 Å, V₂C₂ at 2.7 Å"], "other_endings": ["in the same DFT with V₂C ending in V₂, V₂C₂ at 0.9 Å, V₂C₂ at 1.8 Å, V₂ at 2.7 Å, which ranks 0.18 J/m² behind: electron barrier 0.68 eV, hole barrier 0.72 eV, dipole −0.91 eV and work of separation 3.50 J/m², with a bare work function of 3.21 eV for V₂C and C–Ti nearest across (its joined cell's furthest atom, of Ti, moved 0.50 Å; less sure, for states deep in a bare slab's gap)", "in the same DFT with V₂C ending in V₂C₂, V₂C₂ at 1.0 Å, V₂ at 1.8 Å, V₂ at 2.7 Å, which ranks 0.99 J/m² behind: electron barrier 0.75 eV, hole barrier 0.65 eV, dipole +0.27 eV and work of separation 2.92 J/m², with a bare work function of 4.47 eV for V₂C and C–Co nearest across (its joined cell's furthest atom, of Ti, moved 0.91 Å; less sure, for states deep in a bare slab's gap)"], "bonding": "shortest distance across 2.17 Å (V–Co, the film's atom first); contacts within 1.17 times their covalent radii and 0.7 Å of both atoms' shortest: V–Co 8.3 per nm² at 2.17–2.91 Å, V–Sb 15.2 per nm² at 2.63–3.32 Å, V–Ti 12.4 per nm² at 2.64–3.36 Å", "structure": {"cell_A": [[4.129, 5.84, 0.0], [-8.258, 5.84, 0.0], [0.0, 0.0, 50.4]], "symbols": "Ti Co Sb Ti Co Sb Ti Co Sb Ti Co Sb Ti Co Sb Ti Co Sb Ti Co Sb Ti Co Sb Ti Co Sb Ti Co Sb Ti Co Sb Ti Co Sb Ti Co Sb Ti Co Sb Ti Co Sb Ti Co Sb Ti Co Sb Ti Co Sb Ti Co Sb Ti Co Sb Ti Co Sb Ti Co Sb Ti Co Sb Ti Co Sb Ti Co Sb Ti Co Sb Ti Co Sb Ti Co Sb Ti Co Sb Ti Co Sb Ti Co Sb Ti Co Sb Ti Co Sb V V C C C C V V V V V V V V C C C C V V V V V V V V C C C C V V V V V V V V C C C C V V V V V V V V C C C C V V V V V V V V C C C C V V V V V V V V C C C C V V V V V V V V C C C C V V V V V V", "substrate_atoms": 99, "positions_from_the_learned_potential_A": [[-4.13, 5.75, 7.79], [-2.07, 10.14, 7.83], [-4.13, 8.65, 7.48], [-2.06, 8.76, 9.64], [-4.13, 7.25, 9.71], [-2.07, 5.84, 9.76], [-4.13, 5.83, 11.79], [-2.07, 10.21, 11.8], [-4.13, 8.75, 11.75], [-2.06, 8.76, 13.82], [-4.13, 7.3, 13.82], [-2.06, 5.84, 13.82], [-4.13, 5.84, 15.89], [-6.19, 4.38, 15.89], [-4.13, 8.76, 15.89], [-2.06, 8.76, 17.95], [-4.13, 7.3, 17.95], [-2.06, 5.84, 17.95], [-4.13, 5.84, 20.02], [-6.19, 4.38, 20.02], [-4.13, 8.76, 20.02], [-2.06, 8.76, 22.08], [-4.13, 7.3, 22.08], [-2.06, 5.84, 22.08], [-4.09, 5.84, 24.13], [-2.07, 10.2, 24.07], [-4.14, 8.77, 24.13], [-2.08, 8.67, 26.13], [-4.14, 7.31, 26.2], [-2.06, 5.78, 26.3], [-4.29, 5.69, 28.12], [-2.05, 10.15, 27.87], [-4.03, 8.59, 28.55], [-4.13, 11.59, 7.79], [2.06, 4.3, 7.83], [-0.0, 2.81, 7.48], [-6.19, 8.76, 9.64], [-0.0, 1.41, 9.71], [-6.2, 5.84, 9.76], [-4.13, 11.67, 11.79], [2.06, 4.37, 11.8], [-0.0, 2.91, 11.75], [2.06, 2.92, 13.82], [0.0, 1.46, 13.82], [-6.19, 5.84, 13.82], [0.0, 0.0, 15.89], [2.06, 4.38, 15.89], [0.0, 2.92, 15.89], [2.06, 2.92, 17.95], [0.0, 1.46, 17.95], [-6.19, 5.84, 17.95], [0.0, 0.0, 20.02], [2.06, 4.38, 20.02], [-0.0, 2.92, 20.02], [2.06, 2.92, 22.08], [0.0, 1.46, 22.08], [-6.19, 5.84, 22.08], [4.1, 5.86, 24.1], [2.07, 4.38, 24.16], [0.01, 2.95, 24.12], [-6.11, 8.79, 26.26], [0.01, 1.48, 26.11], [-6.21, 5.88, 26.02], [-8.06, 5.92, 28.27], [2.18, 4.62, 28.44], [-0.08, 2.95, 28.09], [-0.0, 5.75, 7.79], [-2.07, 4.3, 7.83], [-0.0, 8.65, 7.48], [-2.06, 2.92, 9.64], [-0.0, 7.25, 9.71], [2.06, 5.84, 9.76], [0.0, 5.83, 11.79], [-2.07, 4.37, 11.8], [-0.0, 8.75, 11.75], [-2.06, 2.92, 13.82], [0.0, 7.3, 13.82], [2.06, 5.84, 13.82], [-0.0, 5.84, 15.89], [-2.06, 4.38, 15.89], [-4.13, 2.92, 15.89], [-2.06, 2.92, 17.95], [0.0, 7.3, 17.95], [2.06, 5.84, 17.95], [-0.0, 5.84, 20.02], [-2.06, 4.38, 20.02], [-4.13, 2.92, 20.02], [-2.06, 2.92, 22.08], [0.0, 7.3, 22.08], [2.06, 5.84, 22.08], [-0.0, 5.84, 24.17], [-2.08, 4.38, 24.17], [-0.01, 8.76, 24.12], [-2.11, 2.87, 26.14], [0.0, 7.24, 26.15], [2.1, 5.83, 26.23], [0.09, 5.82, 28.42], [-2.14, 4.34, 28.45], [-0.01, 8.66, 28.26], [-1.86, 2.78, 42.81], [-1.08, 6.6, 42.81], [-1.59, 4.73, 42.91], [0.67, 7.5, 42.92], [1.29, 4.19, 42.13], [-0.79, 1.28, 42.13], [1.64, 6.12, 41.96], [0.91, 2.26, 41.95], [-0.47, 4.58, 41.25], [0.16, 8.5, 41.25], [-1.27, 2.16, 40.29], [2.28, 4.03, 40.29], [0.81, 6.35, 39.46], [-2.73, 4.47, 39.47], [-3.03, 2.5, 39.42], [-0.95, 5.4, 39.42], [-0.31, 1.95, 38.52], [1.76, 4.86, 38.52], [0.01, 3.93, 38.48], [3.52, 5.83, 38.49], [-2.08, 2.28, 37.65], [-1.47, 6.23, 37.65], [1.31, 5.77, 36.76], [0.69, 1.81, 36.76], [-0.77, 4.12, 35.93], [-0.16, 8.07, 35.93], [-0.46, 6.1, 35.88], [-2.52, 3.19, 35.87], [2.25, 5.56, 34.99], [0.18, 2.63, 34.99], [-1.57, 1.7, 34.95], [1.94, 3.6, 34.96], [0.48, 5.89, 34.11], [-3.04, 3.99, 34.09], [-0.28, 3.5, 33.21], [3.22, 5.46, 33.2], [-2.39, 1.88, 32.33], [-1.75, 5.8, 32.39], [-2.06, 3.85, 32.3], [0.01, 6.74, 32.36], [0.67, 3.27, 31.47], [2.7, 6.26, 31.39], [0.96, 5.29, 31.3], [0.41, 1.24, 31.38], [-1.04, 3.69, 30.58], [-0.55, 7.51, 30.63], [-1.94, 1.45, 29.74], [1.79, 2.9, 29.9], [-5.99, 5.7, 42.81], [-5.2, 9.52, 42.81], [-5.72, 7.65, 42.91], [-3.46, 10.42, 42.92], [-2.84, 7.11, 42.13], [-4.92, 4.2, 42.13], [-2.49, 9.04, 41.96], [-3.21, 5.18, 41.95], [-4.6, 7.5, 41.25], [-3.96, 11.42, 41.25], [-5.4, 5.07, 40.29], [-1.85, 6.95, 40.29], [-3.32, 9.27, 39.46], [-6.85, 7.39, 39.47], [-7.16, 5.42, 39.42], [-5.08, 8.32, 39.42], [-4.44, 4.87, 38.52], [-2.37, 7.78, 38.52], [-4.12, 6.85, 38.48], [-0.61, 8.75, 38.49], [-6.21, 5.2, 37.65], [-5.6, 9.15, 37.65], [-2.82, 8.69, 36.76], [-3.44, 4.73, 36.76], [-4.9, 7.04, 35.93], [-4.29, 10.99, 35.93], [-4.59, 9.02, 35.88], [-6.65, 6.11, 35.87], [-1.88, 8.48, 34.99], [-3.94, 5.55, 34.99], [-5.69, 4.62, 34.96], [-2.18, 6.51, 34.97], [-3.64, 8.82, 34.13], [-7.16, 6.92, 34.13], [-4.37, 6.44, 33.22], [-0.89, 8.34, 33.22], [-6.46, 4.8, 32.44], [-5.89, 8.75, 32.45], [-6.13, 6.78, 32.37], [-4.13, 9.73, 32.4], [-3.46, 6.22, 31.46], [-1.38, 9.13, 31.46], [-3.2, 8.24, 31.43], [-3.72, 4.26, 31.18], [-5.2, 6.61, 30.56], [-4.69, 10.52, 30.62], [-6.29, 4.45, 30.03], [-2.38, 6.33, 29.79]], "relaxed_positions_A": [[-4.13, 5.75, 7.79], [-2.07, 10.14, 7.83], [-4.13, 8.65, 7.48], [-2.06, 8.76, 9.64], [-4.13, 7.25, 9.71], [-2.07, 5.84, 9.76], [-4.13, 5.83, 11.79], [-2.07, 10.21, 11.8], [-4.13, 8.75, 11.75], [-2.06, 8.76, 13.82], [-4.13, 7.3, 13.82], [-2.06, 5.84, 13.82], [-4.13, 5.84, 15.89], [-6.19, 4.38, 15.89], [-4.13, 8.76, 15.89], [-2.06, 8.76, 17.95], [-4.13, 7.3, 17.95], [-2.06, 5.84, 17.95], [-4.13, 5.84, 20.02], [-6.19, 4.38, 20.02], [-4.13, 8.76, 20.02], [-2.06, 8.76, 22.08], [-4.13, 7.3, 22.08], [-2.06, 5.84, 22.08], [-4.1, 5.85, 24.15], [-2.07, 10.21, 24.09], [-4.14, 8.77, 24.14], [-2.09, 8.72, 26.16], [-4.14, 7.31, 26.22], [-2.06, 5.8, 26.3], [-4.3, 5.66, 28.13], [-2.08, 10.16, 27.93], [-4.04, 8.55, 28.59], [-4.13, 11.59, 7.79], [2.06, 4.3, 7.83], [-0.0, 2.81, 7.48], [-6.19, 8.76, 9.64], [-0.0, 1.41, 9.71], [-6.2, 5.84, 9.76], [-4.13, 11.67, 11.79], [2.06, 4.37, 11.8], [-0.0, 2.91, 11.75], [2.06, 2.92, 13.82], [0.0, 1.46, 13.82], [-6.19, 5.84, 13.82], [0.0, 0.0, 15.89], [2.06, 4.38, 15.89], [0.0, 2.92, 15.89], [2.06, 2.92, 17.95], [0.0, 1.46, 17.95], [-6.19, 5.84, 17.95], [0.0, 0.0, 20.02], [2.06, 4.38, 20.02], [0.0, 2.92, 20.02], [2.06, 2.92, 22.08], [0.0, 1.46, 22.08], [-6.19, 5.84, 22.08], [4.1, 5.86, 24.12], [2.07, 4.39, 24.18], [0.01, 2.95, 24.14], [-6.11, 8.79, 26.29], [0.01, 1.5, 26.14], [-6.23, 5.9, 26.05], [-8.12, 5.89, 28.3], [2.17, 4.65, 28.48], [-0.1, 2.93, 28.15], [-0.0, 5.75, 7.79], [-2.07, 4.3, 7.83], [-0.0, 8.65, 7.48], [-2.06, 2.92, 9.64], [-0.0, 7.25, 9.71], [2.06, 5.84, 9.76], [0.0, 5.83, 11.79], [-2.07, 4.37, 11.8], [-0.0, 8.75, 11.75], [-2.06, 2.92, 13.82], [0.0, 7.3, 13.82], [2.06, 5.84, 13.82], [0.0, 5.84, 15.89], [-2.06, 4.38, 15.89], [-4.13, 2.92, 15.89], [-2.06, 2.92, 17.95], [0.0, 7.3, 17.95], [2.06, 5.84, 17.95], [0.0, 5.84, 20.02], [-2.06, 4.38, 20.02], [-4.13, 2.92, 20.02], [-2.06, 2.92, 22.08], [0.0, 7.3, 22.08], [2.06, 5.84, 22.08], [-0.01, 5.84, 24.17], [-2.08, 4.38, 24.17], [-0.02, 8.76, 24.13], [-2.13, 2.89, 26.17], [0.0, 7.27, 26.19], [2.09, 5.85, 26.24], [0.07, 5.83, 28.45], [-2.15, 4.38, 28.49], [-0.03, 8.66, 28.31], [-1.82, 2.78, 42.87], [-1.04, 6.6, 42.88], [-1.55, 4.73, 42.97], [0.71, 7.51, 42.98], [1.33, 4.19, 42.19], [-0.75, 1.28, 42.2], [1.68, 6.13, 42.02], [0.95, 2.26, 42.02], [-0.43, 4.58, 41.31], [0.2, 8.51, 41.31], [-1.23, 2.16, 40.35], [2.31, 4.04, 40.35], [0.85, 6.35, 39.53], [-2.69, 4.47, 39.53], [-2.99, 2.5, 39.49], [-0.91, 5.41, 39.49], [-0.27, 1.96, 38.59], [1.8, 4.87, 38.59], [0.05, 3.94, 38.55], [3.56, 5.83, 38.55], [-2.04, 2.29, 37.72], [-1.43, 6.23, 37.71], [1.35, 5.77, 36.83], [0.73, 1.82, 36.83], [-0.73, 4.12, 36.0], [-0.13, 8.07, 36.0], [-0.42, 6.11, 35.94], [-2.49, 3.19, 35.93], [2.28, 5.55, 35.05], [0.21, 2.62, 35.06], [-1.55, 1.69, 35.0], [1.98, 3.58, 35.01], [0.5, 5.88, 34.17], [-3.0, 3.98, 34.13], [-0.24, 3.5, 33.28], [3.25, 5.48, 33.26], [-2.35, 1.89, 32.38], [-1.73, 5.81, 32.42], [-2.03, 3.86, 32.33], [0.05, 6.74, 32.44], [0.68, 3.26, 31.54], [2.74, 6.24, 31.45], [1.01, 5.26, 31.39], [0.43, 1.25, 31.43], [-1.01, 3.71, 30.63], [-0.47, 7.48, 30.7], [-1.89, 1.39, 29.81], [1.81, 2.94, 29.96], [-5.95, 5.7, 42.87], [-5.17, 9.52, 42.88], [-5.68, 7.65, 42.97], [-3.42, 10.43, 42.98], [-2.8, 7.11, 42.19], [-4.88, 4.2, 42.2], [-2.45, 9.05, 42.02], [-3.18, 5.18, 42.02], [-4.56, 7.5, 41.31], [-3.93, 11.43, 41.31], [-5.36, 5.08, 40.35], [-1.81, 6.96, 40.35], [-3.28, 9.27, 39.53], [-6.82, 7.39, 39.53], [-7.12, 5.42, 39.49], [-5.04, 8.33, 39.49], [-4.4, 4.88, 38.59], [-2.33, 7.79, 38.59], [-4.08, 6.86, 38.55], [-0.57, 8.75, 38.55], [-6.17, 5.21, 37.72], [-5.56, 9.15, 37.71], [-2.78, 8.69, 36.83], [-3.4, 4.74, 36.83], [-4.86, 7.04, 36.0], [-4.26, 10.99, 36.0], [-4.55, 9.03, 35.94], [-6.62, 6.11, 35.93], [-1.85, 8.46, 35.06], [-3.91, 5.54, 35.05], [-5.66, 4.61, 35.02], [-2.15, 6.5, 35.0], [-3.62, 8.81, 34.17], [-7.13, 6.91, 34.17], [-4.34, 6.44, 33.27], [-0.84, 8.34, 33.3], [-6.43, 4.79, 32.49], [-5.85, 8.74, 32.49], [-6.1, 6.77, 32.41], [-4.1, 9.73, 32.44], [-3.44, 6.24, 31.48], [-1.33, 9.1, 31.52], [-3.14, 8.23, 31.49], [-3.74, 4.27, 31.26], [-5.2, 6.59, 30.62], [-4.66, 10.49, 30.67], [-6.29, 4.41, 30.09], [-2.38, 6.34, 29.81]], "largest_force_eV_per_A": 0.045}, "notes_on_the_results": {"warnings": ["The slab of TiCoSb carries a field, by which its levels are put 0.15 eV lower at the interface than in its middle. The values are less sure for that.", "Alone, the slab of TiCoSb has states deep in its gap, as a face that isn't fully reconstructed does. Its bare levels, the dipole and the work may therefore be far from a real surface's, and so may the line-up where the crystals hardly bond."]}, "run_times": ["structure search with the learned potential PET-MAD and D3 (195 atoms): 331 s on 16 vCPUs (Intel Xeon).", "r²SCAN+rVV10 potentials and edges of a bulk crystal in our DFT code (3 atoms): 10 s on 16 vCPUs (Intel Xeon).", "HSE06 band edges of a bulk crystal in our DFT code (3 atoms): 9 s on 16 vCPUs (AMD EPYC).", "r²SCAN+rVV10 relaxation of a slab in our DFT code, 7 runs (96 to 195 atoms): 121 to 970 s each on 16 vCPUs (Intel Xeon).", "r²SCAN+rVV10 single point of a slab in our DFT code, 3 runs (195 atoms): 488 to 545 s each on 60 vCPUs (AMD EPYC, Intel Xeon).", "r²SCAN+rVV10 single point of a slab in our DFT code, 4 runs (96 to 99 atoms): 84 to 456 s each on 16 vCPUs (AMD EPYC, Intel Xeon)."]}